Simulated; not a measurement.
{"material": "amorphous Al₄₆Si₄₄Ti₁₀ oxide", "family": "silicate, aluminate and oxynitride glasses", "design": {"Al": 46, "Mg": 0, "Sr": 0, "La": 0, "Y": 0, "Sc": 0, "Ta": 0, "Ti": 10, "nitrogen": 0}, "nominal_atomic_percent": {"Al": 16.61, "Si": 15.88, "Ti": 3.61, "O": 63.9}, "method": "One small cell of this glass, which a learned potential quenched from the melt. r²SCAN in the DFT code relaxed the atoms without spin, in a cell whose volume the potential had set, and HSE06 was run on the result. A gap lies between a cell's highest filled and lowest empty levels at Γ, so tail and defect states count. The formation energy is from the elements' crystals and O₂ and N₂ molecules, with no correction. The quench is many orders of magnitude faster than any real melt's, and the glass has no hydrogen or pores, so a deposited film may be denser or lighter. This composition may crystallise or unmix when it is really melted.", "check_against_measurements": "None of these values has been checked against measurements.", "atoms_in_the_cell": {"Al": 14, "O": 53, "Si": 13, "Ti": 3}, "shows_crystalline_order": false, "formation_energy_ev_per_atom": -3.01, "r2scan_gap_ev": 2.923, "hse06_gap_ev": 4.272, "relaxation": {"converged": true, "steps": 10, "energy_change_ev": -0.198, "largest_force_left_ev_per_angstrom": 0.045}, "structure_from_the_learned_potential": {"cubic_cell_side_angstrom": 10.433, "positions_angstrom": {"Al": [[4.972, 2.331, 0.592], [10.074, 7.658, 2.435], [7.449, 0.963, 5.852], [5.302, 4.533, 9.374], [0.438, 5.08, 3.784], [9.914, 1.399, 0.453], [3.522, 6.04, 3.662], [8.195, 3.503, 3.991], [8.529, 1.704, 8.395], [3.324, 3.505, 3.061], [8.921, 0.554, 3.681], [6.106, 5.006, 1.945], [5.16, 1.441, 7.979], [9.361, 4.312, 1.804]], "O": [[8.644, 5.827, 7.421], [2.008, 9.867, 8.789], [7.029, 9.253, 1.002], [8.817, 3.422, 8.594], [6.069, 1.238, 1.338], [4.573, 10.155, 8.277], [10.275, 8.346, 8.689], [0.423, 10.02, 6.785], [7.65, 4.274, 2.474], [6.476, 6.652, 1.607], [1.101, 1.01, 1.002], [3.28, 7.598, 3.036], [5.855, 0.025, 5.495], [3.021, 9.317, 5.051], [6.937, 7.989, 8.543], [6.001, 8.549, 3.364], [8.759, 0.617, 1.912], [2.759, 10.21, 2.652], [3.607, 0.303, 0.207], [0.862, 8.424, 3.431], [2.831, 6.503, 7.726], [1.345, 2.038, 6.353], [10.164, 5.895, 5.168], [10.182, 5.852, 2.324], [9.743, 3.106, 0.694], [6.943, 5.225, 9.135], [1.483, 6.625, 9.94], [10.143, 8.108, 0.78], [4.896, 2.642, 9.217], [9.892, 3.638, 3.475], [7.661, 7.122, 5.666], [10.131, 0.713, 9.074], [7.864, 4.531, 5.313], [3.666, 8.113, 9.731], [3.434, 2.294, 1.697], [3.216, 2.578, 4.481], [0.02, 0.825, 4.407], [8.033, 1.056, 10.049], [9.448, 5.892, 9.819], [7.767, 1.854, 4.304], [6.864, 1.426, 7.516], [3.811, 6.043, 5.34], [5.436, 8.177, 6.318], [8.173, 9.917, 4.948], [2.142, 4.853, 3.397], [9.113, 1.428, 6.642], [8.43, 8.026, 2.921], [5.153, 5.327, 7.535], [3.947, 1.445, 6.679], [3.04, 3.948, 6.803], [4.615, 4.785, 2.945], [3.902, 5.472, 9.876], [5.623, 3.957, 0.661]], "Si": [[0.155, 0.981, 5.992], [3.676, 5.452, 6.803], [7.005, 8.063, 2.125], [0.442, 9.835, 8.392], [2.598, 0.804, 1.443], [10.413, 7.242, 9.907], [2.98, 6.658, 9.36], [3.467, 9.664, 9.403], [2.872, 2.516, 6.036], [2.419, 8.865, 3.538], [8.511, 4.962, 8.835], [8.691, 5.816, 5.786], [7.368, 0.405, 0.95]], "Ti": [[6.758, 8.695, 4.969], [6.597, 6.817, 7.477], [4.345, 9.727, 6.222]]}}, "structure_relaxed_by_dft": {"cubic_cell_side_angstrom": 10.433, "positions_angstrom": {"Al": [[4.988, 2.342, 0.587], [10.092, 7.661, 2.436], [7.428, 0.981, 5.84], [5.289, 4.555, 9.369], [0.448, 5.077, 3.807], [9.936, 1.417, 0.445], [3.541, 6.04, 3.691], [8.199, 3.525, 4.013], [8.518, 1.704, 8.38], [3.326, 3.513, 3.065], [8.898, 0.563, 3.669], [6.12, 5.013, 1.945], [5.129, 1.45, 7.974], [9.375, 4.312, 1.833]], "O": [[8.634, 5.857, 7.432], [1.996, 9.862, 8.805], [7.037, 9.26, 1.005], [8.822, 3.423, 8.566], [6.074, 1.245, 1.353], [4.569, 10.152, 8.265], [10.262, 8.343, 8.689], [0.415, 10.014, 6.785], [7.659, 4.294, 2.495], [6.505, 6.657, 1.589], [1.113, 1.011, 1.022], [3.309, 7.599, 3.056], [5.83, 0.021, 5.456], [3.014, 9.338, 5.054], [6.822, 7.942, 8.502], [6.031, 8.511, 3.376], [8.755, 0.626, 1.896], [2.798, 10.207, 2.643], [3.614, 0.302, 0.198], [0.888, 8.442, 3.413], [2.829, 6.49, 7.743], [1.331, 2.017, 6.318], [10.179, 5.918, 5.173], [10.192, 5.855, 2.347], [9.729, 3.109, 0.71], [6.959, 5.242, 9.112], [1.49, 6.661, 9.967], [10.115, 8.11, 0.777], [4.894, 2.638, 9.227], [9.896, 3.641, 3.499], [7.651, 7.109, 5.675], [10.128, 0.706, 9.082], [7.875, 4.538, 5.347], [3.683, 8.113, 9.722], [3.445, 2.306, 1.685], [3.195, 2.564, 4.466], [10.432, 0.802, 4.399], [7.994, 1.074, 10.025], [9.463, 5.882, 9.816], [7.753, 1.869, 4.295], [6.836, 1.449, 7.486], [3.845, 6.008, 5.363], [5.379, 8.159, 6.249], [8.143, 9.939, 4.945], [2.157, 4.861, 3.425], [9.103, 1.431, 6.63], [8.443, 8.04, 2.933], [5.116, 5.268, 7.58], [3.941, 1.481, 6.674], [2.978, 3.953, 6.781], [4.633, 4.782, 2.957], [3.901, 5.486, 9.936], [5.657, 3.965, 0.646]], "Si": [[0.142, 0.965, 5.983], [3.662, 5.434, 6.822], [7.033, 8.065, 2.118], [0.437, 9.824, 8.39], [2.618, 0.806, 1.436], [10.414, 7.249, 9.91], [2.985, 6.659, 9.371], [3.469, 9.665, 9.396], [2.85, 2.519, 6.025], [2.444, 8.874, 3.533], [8.539, 4.957, 8.83], [8.709, 5.832, 5.791], [7.371, 0.416, 0.936]], "Ti": [[6.779, 8.665, 4.967], [6.637, 6.697, 7.504], [4.366, 9.691, 6.198]]}}, "run_times": ["a learned potential's quench at 7 K/ps in LAMMPS, 4 melts to a run, 4 runs (399 atoms): 3,290 to 4,289 s each on 4 vCPUs (AMD EPYC).", "a learned potential's quench of 6 small cells in LAMMPS (83 atoms): 273 s on 4 vCPUs (AMD EPYC).", "r²SCAN relaxation, 6 runs (78 to 83 atoms): 34 to 108 s each on 16 vCPUs (Intel Xeon).", "r²SCAN single point, 6 runs (78 to 83 atoms): 7 to 18 s each on 16 vCPUs (Intel Xeon).", "HSE06 single point, 6 runs (78 to 83 atoms): 26 to 40 s each on 16 vCPUs (Intel Xeon)."]}